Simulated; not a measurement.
{"solid": "Ta2P", "about": "A crystal that was tested as a rival to conductors in their atomic layer deposition. It may be unstable, or no solid at these temperatures. It was relaxed from a database's structure, with no shaking. No other forms were searched, so this needn't be the lowest or the usual one.", "method": "Plane-wave PAW DFT, with no Hubbard U or spin–orbit coupling. rev-vdW-DF2 made the structures, and the other functionals are single points on those. Each energy had a search for lower electronic states, and is extrapolated to no smearing. optB88-vdW is close kin to rev-vdW-DF2, so their agreement shows little, and RPBE has no dispersion, which leaves layered and molecular crystals strained or unbound. Every functional's thermal terms come from rev-vdW-DF2's harmonic phonons (by phonopy), at a fixed volume, with no electronic, magnetic or configurational entropy. Melting, sublimation and other changes of phase are ignored.", "lab_check": "This sort of solid hasn't been checked against measurements here.", "formation_in_eV_an_atom": {"from": "solid Ta and black phosphorus", "static_energy": {"rev-vdW-DF2": -0.747, "r²SCAN+rVV10": -0.835, "optB88-vdW": -0.701, "RPBE": -0.735}, "agreement_on_that": "The methods agree on the sign, and range over 0.13 eV an atom, or 18% of their mean.", "enthalpy_at_298_K": {"rev-vdW-DF2": -0.745, "r²SCAN+rVV10": -0.832, "optB88-vdW": -0.698, "RPBE": -0.733}, "free_energy_at_200_°C": {"rev-vdW-DF2": -0.717, "r²SCAN+rVV10": -0.804, "optB88-vdW": -0.67, "RPBE": -0.705}, "free_energy_at_300_°C": {"rev-vdW-DF2": -0.711, "r²SCAN+rVV10": -0.798, "optB88-vdW": -0.664, "RPBE": -0.699}, "free_energy_at_400_°C": {"rev-vdW-DF2": -0.704, "r²SCAN+rVV10": -0.792, "optB88-vdW": -0.658, "RPBE": -0.692}}, "in_rev-vdW-DF2": {"space_group": "Pnnm (58)", "volume_in_Å³_an_atom": 15.85, "shortest_distances_in_Å": {"P–P": 3.325, "P–Ta": 2.488, "Ta–Ta": 2.87}, "structure": {"cell": {"a_Å": 11.585, "b_Å": 14.481, "c_Å": 3.402, "alpha": 90.0, "beta": 90.0, "gamma": 90.0}, "fractional_positions": "Ta 0.4702 0.3905 0.0000; Ta 0.5298 0.6095 0.0000; Ta 0.9702 0.1095 0.5000; Ta 0.0298 0.8905 0.5000; Ta 0.8035 0.2047 0.0000; Ta 0.1965 0.7953 0.0000; Ta 0.3035 0.2953 0.5000; Ta 0.6965 0.7047 0.5000; Ta 0.8779 0.4227 0.0000; Ta 0.1221 0.5773 0.0000; Ta 0.3779 0.0773 0.5000; Ta 0.6221 0.9227 0.5000; Ta 0.9132 0.5798 0.5000; Ta 0.0868 0.4202 0.5000; Ta 0.4132 0.9202 0.0000; Ta 0.5868 0.0798 0.0000; Ta 0.4216 0.7549 0.5000; Ta 0.5784 0.2451 0.5000; Ta 0.9216 0.7451 0.0000; Ta 0.0784 0.2549 0.0000; Ta 0.3491 0.5230 0.5000; Ta 0.6509 0.4770 0.5000; Ta 0.8491 0.9770 0.0000; Ta 0.1509 0.0230 0.0000; P 0.8155 0.8480 0.5000; P 0.1845 0.1520 0.5000; P 0.3155 0.6520 0.0000; P 0.6845 0.3480 0.0000; P 0.2554 0.9171 0.5000; P 0.7446 0.0829 0.5000; P 0.7554 0.5829 0.0000; P 0.2446 0.4171 0.0000; P 0.0780 0.7051 0.5000; P 0.9220 0.2949 0.5000; P 0.5780 0.7949 0.0000; P 0.4220 0.2051 0.0000"}, "phonons": {"atoms_in_the_supercell": 108, "highest_in_cm⁻¹_with_no_LO–TO_splitting": 427, "zero_point_energy_in_eV_an_atom": 0.039, "entropy_at_298_K_in_J/K_a_mole_of_formula_units": 89.7}}, "run_times": ["rev-vdW-DF2 relaxation of a crystal (36 atoms): 50 s on 16 vCPUs (AMD EPYC).", "rev-vdW-DF2 single point, with a search for lower electronic states (36 atoms): 109 s on 16 vCPUs (AMD EPYC).", "r²SCAN+rVV10 single point, with a search for lower electronic states (36 atoms): 294 s on 16 vCPUs (AMD EPYC).", "optB88-vdW single point, with a search for lower electronic states (36 atoms): 96 s on 16 vCPUs (AMD EPYC).", "RPBE single point, with a search for lower electronic states (36 atoms): 85 s on 16 vCPUs (AMD EPYC).", "rev-vdW-DF2 forces for phonopy's finite displacements, in the DFT code (108 atoms): 1,618 s on 16 vCPUs (AMD EPYC)."]}